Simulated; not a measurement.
{"material": "perovskite CaTiO₃ with 6 Ba for Ca and 6 Zr for Ti in 8 formula units, with its cations in a quasi-random order, stress-free", "wanted": "its energy against competing phases", "series": ["perovskite ATiO₃ with 6 Ba for A and 6 Zr for Ti in 8 formula units, with its cations in a quasi-random order, stress-free: A changes", "perovskite CaTiO₃ with 6 M for Ca and 6 Zr for Ti in 8 formula units, with its cations in a quasi-random order, stress-free: M changes", "perovskite CaTiO₃ with n times 1 Ba for Ca and 1 Zr for Ti, with its cations in a quasi-random order, stress-free: the share changes", "perovskite CaTiO₃ with 6 Ba for Ca and 6 M for Ti in 8 formula units, with its cations in a quasi-random order, stress-free: M changes", "perovskite CaTiO₃ with 6 Ba for Ca in 8 formula units, made neutral, with its cations in a quasi-random order, stress-free: what makes it neutral changes"], "method": "Plane-wave PAW DFT in VASP 6.6.1 (a patched build, r10), at 0 K and without spin, in a neutral periodic cell, Ca₂Ba₆Ti₂Zr₆O₂₄. It has a cutoff of 600 eV, mostly the GW potentials, a correction for Pulay stress, and 8 k-points, moved a quarter of a step off Γ. Its cations' order is the one in that cell whose pair correlations are nearest to a random alloy's. The learned potential PET-MAD searched for distortions from 34 shaken starts, and PBEsol relaxed its lowest 3 minima and went on from the lowest. As the cell repeats, its remaining Ca and Ti atoms form endless rows of sites under 4 Å apart. Each functional relaxed the atoms and the lattice itself, and went on downhill wherever a vibration at Γ was unstable, alone or with a strain, whose stiffness was taken from the learned potential. So only distortions with this cell's period were tried. Each other phase has its own search and relaxations, in a cell and on a k-mesh of its own. HSE06's energies are for the r²SCAN+rVV10 structures, as PBEsol's on a fine k-mesh plus the hybrid's change from it on a coarse one.", "definitions": "A formula unit is that of the undoped host, CaTiO₃, with its share of any added or missing atoms. Energies have no zero-point or thermal part, and no surfaces. A cell's framework is the bonds of the cations on Ti's sites, up to 1.3 times each one's mean length. The cell counts as its phase while it keeps most of the ideal framework's bonds, gains few others, and keeps roughly its shape, so it may be tilted, distorted, or rebuilt around a dopant. Coordinations are Hoppe's effective ones. Other compounds of these elements, which weren't tried, may lie lower.", "known_errors": ["These energies have no check against measurements for such oxides.", "In four cases, finer k-meshes moved these energies by up to 1.5 meV per formula unit (6% of that difference), and HSE06's by up to 4 meV (1% of that one).", "A doped cell is one arrangement, and not an average over them. So the arrangement, and the cell's shape, can decide the sign of a change, and of a trend with the share.", "The learned potential slightly favours polar forms. Of the first 135 cells that were searched again from another seed, two ended lower, by 1 and 4 meV per formula unit. "], "a_formula_unit_could_split_into": {"perovskite CaTiO₃": 0.25, "perovskite BaZrO₃": 0.75}, "its energy over the compounds into which it could split, in meV per formula unit": {"r²SCAN+rVV10": 228.5, "PBEsol": 188.4, "LDA": 208.3, "HSE06": 210.8, "methods_agree_on_the_sign": "yes"}, "each_phase_in_r²SCAN+rVV10": {"perovskite": {"space_group": "P1", "a_b_c_A": [4.1, 4.141, 4.106], "volume_per_formula_unit_A3": 69.7, "mean_bond_A_and_coordination": {"Ca": [2.596, 7.3], "Ba": [2.869, 10.7], "Zr": [2.094, 5.9], "Ti": [1.939, 4.9]}, "framework's_bonds": {"ideal": 48, "lost": 0, "new": 0}, "largest_shift_from_an_ideal_site_A": 0.52, "HSE06_gap_eV": 4.48}, "perovskite CaTiO₃": {"space_group": "Pnma", "a_b_c_A": [3.813, 3.813, 3.802], "volume_per_formula_unit_A3": 55.25, "mean_bond_A_and_coordination": {"Ca": [2.462, 7.7], "Ti": [1.953, 6.0]}, "framework's_bonds": {"ideal": 24, "lost": 0, "new": 0}, "largest_shift_from_an_ideal_site_A": 0.44, "HSE06_gap_eV": 3.97}, "perovskite BaZrO₃": {"space_group": "I4/mcm", "a_b_c_A": [4.192, 4.197, 4.192], "volume_per_formula_unit_A3": 73.77, "mean_bond_A_and_coordination": {"Ba": [2.96, 11.9], "Zr": [2.098, 6.0]}, "framework's_bonds": {"ideal": 24, "lost": 0, "new": 0}, "largest_shift_from_an_ideal_site_A": 0.1, "HSE06_gap_eV": 4.75}}, "run_times": ["a search with the learned potential PET-MAD, 3 runs (20 to 40 atoms): 70 to 261 s each on 16 vCPUs (AMD EPYC, Intel Xeon).", "PBEsol relaxation in VASP, 4 runs (40 atoms): 389 to 894 s each on 32 vCPUs (AMD EPYC, Intel Xeon).", "PBEsol forces on displaced atoms in VASP, 13 runs (40 atoms): 1,327 to 2,665 s each on 32 vCPUs (AMD EPYC, Intel Xeon).", "r²SCAN+rVV10 relaxation in VASP, 2 runs (40 atoms): 774 to 1,465 s each on 32 vCPUs (Intel Xeon).", "PBEsol permittivity and Born charges by perturbation theory in VASP, 2 runs (40 atoms): 1,460 to 2,037 s each on 32 vCPUs (AMD EPYC, Intel Xeon).", "r²SCAN+rVV10 forces on displaced atoms in VASP, 8 runs (40 atoms): 845 to 1,391 s each on 32 vCPUs (AMD EPYC, Intel Xeon).", "r²SCAN+rVV10 relaxation under constant forces in VASP, 4 runs (40 atoms): 673 to 1,936 s each on 32 vCPUs (AMD EPYC, Intel Xeon).", "r²SCAN+rVV10 levels on a fine mesh in VASP (40 atoms): 1,127 s on 32 vCPUs (AMD EPYC).", "PBEsol relaxation under constant forces in VASP, 2 runs (40 atoms): 491 to 504 s each on 32 vCPUs (AMD EPYC).", "PBEsol levels on a fine mesh in VASP, 2 runs (40 atoms): 429 to 768 s each on 32 vCPUs (Intel Xeon).", "LDA relaxation in VASP (40 atoms): 366 s on 32 vCPUs (Intel Xeon).", "LDA forces on displaced atoms in VASP, 7 runs (40 atoms): 182 to 1,354 s each on 32 vCPUs (AMD EPYC, Intel Xeon).", "LDA permittivity and Born charges by perturbation theory in VASP (40 atoms): 1,879 s on 32 vCPUs (Intel Xeon).", "LDA relaxation under constant forces in VASP, 2 runs (40 atoms): 300 to 373 s each on 32 vCPUs (Intel Xeon).", "LDA levels on a fine mesh in VASP (40 atoms): 644 s on 32 vCPUs (AMD EPYC).", "HSE06 single point in VASP, 3 runs (20 to 40 atoms): 317 to 923 s each on 32 vCPUs (AMD EPYC, Intel Xeon).", "dielectric-dependent hybrid single point in VASP (40 atoms): 823 s on 32 vCPUs (AMD EPYC).", "PBEsol relaxation in VASP, 6 runs (20 atoms): 103 to 1,376 s each on 16 vCPUs (AMD EPYC, Intel Xeon).", "PBEsol forces on displaced atoms in VASP, 3 runs (20 atoms): 582 to 1,087 s each on 16 vCPUs (AMD EPYC).", "r²SCAN+rVV10 relaxation in VASP, 3 runs (20 atoms): 630 to 1,271 s each on 16 vCPUs (AMD EPYC, Intel Xeon).", "PBEsol permittivity and Born charges by perturbation theory in VASP, 2 runs (20 atoms): 784 to 872 s each on 16 vCPUs (AMD EPYC).", "r²SCAN+rVV10 forces on displaced atoms in VASP, 5 runs (20 atoms): 498 to 1,099 s each on 16 vCPUs (AMD EPYC, Intel Xeon).", "LDA relaxation in VASP, 2 runs (20 atoms): 141 to 296 s each on 16 vCPUs (AMD EPYC).", "LDA forces on displaced atoms in VASP, 3 runs (20 atoms): 151 to 623 s each on 16 vCPUs (AMD EPYC).", "PBEsol levels on a fine mesh in VASP, 2 runs (20 atoms): 107 to 147 s each on 16 vCPUs (Intel Xeon)."]}